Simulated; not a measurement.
{"formula": "GdSi3N5", "space_group": "P2_12_12_1", "property": "orbital make-up of the electronic states", "method": {"name": "r²SCAN, with Löwdin's projections of the states", "program": "our DFT code", "known_error": "In our tests on 61 crystals, our DFT code and VASP agreed within 0.05 eV on a centre and 1 point on a share nine times in ten, but another choice of orbitals often changes a share by 10 to 60% of itself, and typically moves a centre by 0.1 eV, or by 0.3 for an early metal's d and 0.7 for a metal's p."}, "notes": ["Our DFT code projects the states on free atoms' orbitals, made orthogonal by Löwdin's method, and our own script averages over energy, so counts and shares are approximate.", "A shell's centre is the mean energy of the middle 80% of its filled states, over all its element's atoms, and its marks are the means around their 10% and 90% points. Its count includes its share of the bonds, so a formally empty shell has one too.", "What a shell has below the lowest energy that is counted, as in the 2s bands of N, O and F, is left out, so its count can be short.", "r²SCAN puts Gd's filled 4f states about 3 eV too high, and its empty ones too low.", "Energies are from the valence-band top, and states are counted down to −12 eV. A shell may have gaps between its marks, so its centre is a mean and needn't be a level. Weight in a distant band can pull a mark far out, and the centre too.", "The shares of the highest filled and the lowest empty state are means over any states that are degenerate with them. Those within 0.3 eV can differ, since a flatter band nearby can outweigh that state.", "The rest of the states lies in shells that aren't named, such as most elements' outer s, or in no orbital, as between the atoms. Most metals' empty p shells aren't projected on, so their neighbours' counts and shares take in part of that weight.", "The d shell of Gd is wide enough to take in part of the neighbours' states, so its weight in the filled states can be too high.", "These states are calculated without spin–orbit coupling, which would split Gd 4f.", "The remaining notes are on the crystal's structure and ground state.", "The gap in r²SCAN is typically 20 to 30% too narrow, by our tests.", "r²SCAN can choose the wrong magnetic order, or give one to a crystal that really has none."], "caution": "The crystal's structure or ground state is in some doubt; see the notes after the results.", "structure": {"cell": {"a": 4.734, "b": 7.77, "c": 11.173}, "sites": [["Gd", "4a", 0.0008, 0.056, 0.3233], ["Si", "4a", 0.0083, 0.7921, 0.5826], ["Si", "4a", 0.0262, 0.6625, 0.8365], ["Si", "4a", 0.0351, 0.9648, 0.0402], ["N", "4a", 0.0664, 0.8433, 0.9172], ["N", "4a", 0.1776, 0.8847, 0.1691], ["N", "4a", 0.179, 0.7057, 0.7013], ["N", "4a", 0.1978, 0.4795, 0.9026], ["N", "4a", 0.2201, 0.1465, 0.9852]], "relaxed_in": "r²SCAN", "starting_structure": "a guess, made by putting other elements into another crystal's structure, and relaxing or resizing it with learned potentials"}, "values": {"filled_shells": {"Gd 5d": {"electrons_per_atom": 1.3, "centre_eV": -2.2, "lower_mark_eV": -5.5, "upper_mark_eV": -0.5}, "Gd 4f": {"electrons_per_atom": 7.1, "centre_eV": -3.75, "lower_mark_eV": -3.9, "upper_mark_eV": -3.6}, "Si 3p": {"electrons_per_atom": 1.1, "centre_eV": -4.78, "lower_mark_eV": -7.3, "upper_mark_eV": -2.1}, "N 2p": {"electrons_per_atom": 4.5, "centre_eV": -3.06, "lower_mark_eV": -7.0, "upper_mark_eV": -0.6}}, "shares_within_0.3_eV_of_the_valence_band_top_percent": {"N 2p": 86, "Gd 5d": 6, "Si 3p": 2, "Gd 4f": 1, "the rest": 4}, "shares_within_0.3_eV_of_the_conduction_band_bottom_percent": {"Gd 4f": 97, "Gd 5d": 1, "N 2p": 1, "the rest": 1}, "shares_of_the_highest_filled_state_percent": {"N 2p": 85, "Gd 5d": 11, "Gd 4f": 1, "Si 3p": 1, "the rest": 3}, "shares_of_the_lowest_empty_state_percent": {"Gd 4f": 95, "Gd 5d": 2, "Si 3p": 1, "N 2p": 1, "the rest": 1}, "other_spins_edge_below_the_valence_band_top_eV": 0.06, "other_spins_edge_above_the_conduction_band_bottom_eV": 0.75, "top_and_bottom_have_opposite_spins": true}, "ground_state": {"method": "r²SCAN", "program": "our DFT code", "energy_above_hull_meV_per_atom": 24, "magnetic_order": "ferromagnetic", "kind_of_order_is_decided_in_this_method": false}, "notes_on_the_results": {"notes": ["The remaining notes are on the crystal's structure and ground state.", "The magnetic order is undecided, since the lowest states are too close to rank with confidence."]}, "run_times": {"this_property": ["Our DFT code, r²SCAN single point with density of states (36 atoms, 72 k-points, 420-point k-mesh for the density of states, spin-polarised): 9.2 min on 16 vCPUs (Intel Xeon)."]}}